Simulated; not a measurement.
{"formula": "Ba2Fe2Ge2N", "space_group": "C2/m", "property": "magnetic ground state among collinear orders", "method": {"name": "r²SCAN", "program": "dft", "known_error": "On metals of V to Ni other than oxides and halides in our tests, it told rightly whether a magnet has a net moment or is an antiferromagnet in 82 of 96, made strong magnets' net moments 14% too large on average, and gave moments to 13 of 22 that have no magnetic order. Its competing phases and elements may have used any of our builds. Put on one zero, their energies agreed within 0.13 meV per atom in nine of ten, but about one magnetic run in fifty ended in another state."}, "notes": ["The moments are spins alone, and a site's is that within a sphere whose radius is about 0.4 of its atom's shortest bond.", "Plain r²SCAN's moments in the antiferromagnetic metals that we tested were about right where the measured ones are large, but 1 to 2 μB too high where those are about 2 μB or less. Plain r²SCAN also gives moments, small or large, to many metals that have no magnetic order."], "caution": "Some of these results are doubtful; see the notes after them.", "values": {"magnetic_order": "antiferromagnetic", "kind_of_order_is_decided_in_this_method": true, "net_moment_μB_per_formula_unit": 0.0, "site_moments_μB": {"Fe": [2.41, -2.41]}, "list_of_orders": [{"order": "the ground state's order (spins opposed in all of the Fe–Fe pairs at 3.37 Å, all at 3.62 Å and none at 6.02 Å)", "energy_meV_per_magnetic_atom": -261}, {"order": "spins opposed in all of the Fe–Fe pairs at 3.37 Å, all at 3.62 Å and all at 6.02 Å", "energy_meV_per_magnetic_atom": -257}, {"order": "spins opposed in half of the Fe–Fe pairs at 3.37 Å, all at 3.62 Å, half at 6.02 Å, none at 6.73 Å and half at 6.77 Å", "energy_meV_per_magnetic_atom": -236}, {"order": "spins opposed in half of the Fe–Fe pairs at 3.37 Å, all at 3.62 Å, half at 6.02 Å, all at 6.73 Å and half at 6.77 Å", "energy_meV_per_magnetic_atom": -233}, {"order": "parallel spins", "energy_meV_per_magnetic_atom": 0}]}, "structure": {"cell": {"a": 11.762, "b": 4.239, "c": 7.626, "beta": 124.5}, "sites": [["Ba", "4i", 0.4481, 0, 0.6988], ["Fe", "4i", 0.1741, 0, 0.0688], ["Ge", "4i", 0.202, 0, 0.7776], ["N", "2a", 0, 0, 0]], "relaxed_in": "r²SCAN", "starting_structure": "a guess, made by putting other elements into a structure that a learned potential had relaxed, and scaling its cell"}, "ground_state": {"method": "r²SCAN", "program": "dft", "energy_above_hull_meV_per_atom": 7}, "notes_on_the_results": {"notes": ["By their coarse meshes of k-points, the list's energies can be several meV off.", "Spins are opposed in all of the Fe–Fe pairs at 3.30 Å and in all at 3.61 Å. The pairs that N bridges at over 140° are Fe–N–Fe at 3.61 Å (180°), all opposed.", "This is the lowest state found from 20 collinear starts. The list's distances and energies, per Fe, are from rougher runs with fewer k-points, on the structure relaxed from parallel spins. With the two compared states relaxed and with the full k-points, this state lies 293 meV per Fe below parallel spins. The list leaves out further states, from −230 up."]}}